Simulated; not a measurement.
{"property": "local vibrational modes of a defect", "host": "rock-salt MgO", "formula": "MgO", "defect": "B on a site of Mg paired with Sc on a site of Mg", "symbol": "B_Mg–Sc_Mg", "charge": "+2", "space_group_of_the_host": "Fm-3m", "series": ["Local modes of B on a site of Mg paired with another defect, in rock-salt MgO", "Local modes of B_Mg–Sc_Mg in rock-salt MgO, by charge", "Local modes of B_Mg–Sc_Mg(+2) across hosts"], "method": "Every value is calculated by DFT, and not measured, in the plane-wave PAW program VASP 6.6.1, and is in the meta-GGA r²SCAN unless it's under another method's name. The cell has 78 sites, on the lattice of r²SCAN in our DFT code, with one mean-value k-point, a cutoff of 500 eV and the PAW files B_GW, Mg, O_GW_new and Sc_sv_GW. Its charge has a uniform background, and its forces no correction for that. Each run began with a rough one in PBEsol, from neutral atoms, whose mismatch in charge can set off a BRMIX warning there. The form and spin that it starts from were the lowest at this charge in HSE06, in a search of many sites, shapes and spins in our DFT code, on an earlier build, in which this charge is stable for some Fermi levels. That leaves out states whose carrier spreads into the host's bands. Such a search misses a lower form in about 4% of cases. r²SCAN relaxed that start, and moved the light atom (B#1) by ±0.02 Å along three axes. The other force constants began as the perfect supercell's in r²SCAN, with guessed springs for new bonds. Those that a local mode needs were then calculated, by further moves along it, until at least 95% of it lay along calculated moves. That analysis is by our own code. To compare methods, the screened hybrid HSE06 and the GGAs PBEsol and RPBE were each set to relax the defect in that cell, and to move it there along the highest of those modes, up to three (only the highest of a degenerate set), allowing for a small change in their shape. All keep that one lattice. Each method's own would change its values. There is no dispersion term, spin–orbit coupling, temperature or zero-point expansion of the lattice.", "lab_check": "For modes of heavier atoms, r²SCAN passed a check against 45 measured lines in semiconductors, with none in an oxide. It found no mode for one. Its harmonic values of the rest were 2.0% off on average and 9% at worst, and its changes between defects in one host were 8% off, with the right sign in 269 of the 270 that were over 3%. HSE06 was about 2% off, and PBEsol and RPBE 3 to 4% too low. Over both H and heavier atoms, 45 isotope shifts were 4.6% off. Most of the measured lines were read in abstracts, reviews and tables, and no mode in a gap of the host's bands was among them.", "known_error": "In 95 defects in oxides, nitrides and other crystals with wide gaps, a cell of about twice this size changed local modes by 0.5% on average and 2.6% at most, but for one that relaxed otherwise. A 2×2×2 k-mesh changed those of about 120 defects by 0.2% on average and 3% at most. Harder PAW files at 950 eV changed 115 defects' modes by 0.5% on average and 7% at most. Moving every atom changed three defects' by at most 0.2%. A mode near a band's edge can count as local in one cell and not in another, and one can be missed if it's weakly localised, above all in a gap, or if it lies mostly on a displaced neighbour. Under 1,000 cm⁻¹ HSE06's values, which come from its forces, are now and then rough. ", "definitions": "A local mode here lies outside the perfect crystal's phonon bands (over 1% above their top, or in a gap and 2.5% clear of them), and has at least 30% of its kinetic energy on the light atoms and their neighbours. The defect's other atoms may have modes of their own, which are given apart, and only where they were calculated and lie over 2% above the bands. The point group is that of the atoms within about 3 Å of the defect, to 0.05 Å. Modes that it makes degenerate are given as one, at their mean, since the cell's shape and its k-points can split them, and can lower the point group too. Wavenumbers are harmonic unless they're called anharmonic, and are for each element's commonest isotope. Whether a mode shows in infrared absorption or Raman scattering isn't calculated. A light atom's force constants and own wavenumbers are with every other atom held, along its three principal axes, and aren't lines of a spectrum. Its quartiles are those of the wavenumbers among which its kinetic energy along that axis is shared once all atoms move. Inside the host's bands these are rough, since they rest mostly on the perfect crystal's force constants, and are no sharp lines. A small v is a vacancy.", "structure_in_r²SCAN": {"shape": "One B lies 0.92 Å from a 6-fold site of Mg, with 3 O at 1.41 Å and 3 Mg at 2.43 Å. One Sc lies on a 6-fold site of Mg, with 6 O at 2.04 to 2.18 Å. Those two atoms are 3.67 Å apart.", "point_group": "Cs", "atoms_Å": {"B#1": "0.000 0.000 0.000", "O#2": "0.452 -0.448 1.254", "O#3": "-1.255 -0.446 -0.454", "O#4": "0.457 1.251 -0.457", "Mg#5": "-1.674 1.672 -0.552", "Mg#6": "-1.669 -0.549 1.677", "Mg#7": "0.548 1.675 1.679", "Sc#8": "2.570 -0.537 -2.569"}, "largest_force_left_eV/Å": 0.007}, "electrons_in_r²SCAN": {"net_spin_μB": 0, "least_gap_within_one_spin_at_the_k_point_eV": 5.9, "energies_of_other_net_spins_above_it_unrelaxed_eV": {"2 μB": 6.03}}, "top_of_the_host's_phonon_bands_in_r²SCAN": "703 cm⁻¹, from the force constants of a perfect cell of 160 sites. Those lack the long-range field of the longest longitudinal optical waves, which may lie higher, or in a gap. Without that field a gap among the optical bands can also close, and a mode in it then isn't listed.", "local_modes": [{"r²SCAN_wavenumber_cm⁻¹": 1151, "degeneracy": 1, "lies": "64% above the host's phonon bands", "shares_of_its_kinetic_energy": {"B#1": 0.74, "O#2": 0.12, "O#3": 0.1}, "moves_for_a_longest_of_1": {"B#1": "-0.65 0.09 -0.75", "O#2": "0.15 -0.10 0.29", "O#3": "0.25 0.07 0.14", "O#4": "0.04 -0.03 0.07"}, "changes_of_bonds_with_those_moves": {"B#1–O#2": 1.24, "B#1–O#3": -1.09, "B#1–O#4": -0.15, "B#1–Mg#5": -0.72, "B#1–Mg#7": 0.63}, "direction_of_B#1's_move": "7° from a ⟨110⟩ direction", "isotopes_in_r²SCAN": [{"change": "¹⁰B in place of ¹¹B at B#1", "wavenumber_cm⁻¹": 1193, "shift_cm⁻¹": 41.9}], "by_method_cm⁻¹": {"r²SCAN": 1151, "HSE06": 1184, "PBEsol": 1139, "RPBE": 1129}, "methods'_range_as_%_of_their_mean": 4.8}, {"r²SCAN_wavenumber_cm⁻¹": 1144, "degeneracy": 1, "lies": "63% above the host's phonon bands", "shares_of_its_kinetic_energy": {"B#1": 0.74, "O#4": 0.14, "O#3": 0.06, "O#2": 0.03}, "moves_for_a_longest_of_1": {"B#1": "-0.49 -0.80 0.33", "O#2": "0.00 0.11 -0.13", "O#3": "0.19 0.13 0.04", "O#4": "0.14 0.30 -0.13"}, "changes_of_bonds_with_those_moves": {"B#1–O#2": -0.54, "B#1–O#3": -0.81, "B#1–O#4": 1.34, "B#1–Mg#5": 0.3, "B#1–Mg#6": -0.79, "B#1–Mg#7": 0.46}, "direction_of_B#1's_move": "20° from a ⟨111⟩ direction", "isotopes_in_r²SCAN": [{"change": "¹⁰B in place of ¹¹B at B#1", "wavenumber_cm⁻¹": 1186, "shift_cm⁻¹": 41.6}, {"change": "¹⁸O in place of ¹⁶O at O#4", "wavenumber_cm⁻¹": 1136, "shift_cm⁻¹": -8.5}], "by_method_cm⁻¹": {"r²SCAN": 1144, "HSE06": 1179, "PBEsol": 1133, "RPBE": 1122}, "methods'_range_as_%_of_their_mean": 5.0}, {"r²SCAN_wavenumber_cm⁻¹": 860, "degeneracy": 1, "lies": "22% above the host's phonon bands", "motion": "It's mostly a motion of other atoms, with under a tenth of its kinetic energy on B#1.", "shares_of_its_kinetic_energy": {"O#4": 0.32, "O#3": 0.31, "O#2": 0.31, "B#1": 0.04}, "moves_for_a_longest_of_1": {"B#1": "0.25 -0.27 -0.25", "O#2": "0.34 -0.33 0.86", "O#3": "-0.87 -0.33 -0.33", "O#4": "0.34 0.88 -0.34"}, "changes_of_bonds_with_those_moves": {"B#1–O#2": 1.04, "B#1–O#3": 1.05, "B#1–O#4": 1.08, "B#1–Mg#5": 0.27, "B#1–Mg#6": 0.25, "B#1–Mg#7": 0.27}, "isotopes_in_r²SCAN": [{"change": "¹⁰B in place of ¹¹B at B#1", "wavenumber_cm⁻¹": 862, "shift_cm⁻¹": 2.3}], "by_method_cm⁻¹": {"r²SCAN": 860, "HSE06": 878, "PBEsol": 842, "RPBE": 839}, "methods'_range_as_%_of_their_mean": 4.5}, {"r²SCAN_wavenumber_cm⁻¹": 758, "degeneracy": 1, "lies": "8% above the host's phonon bands", "shares_of_its_kinetic_energy": {"B#1": 0.57, "O#2": 0.08, "O#3": 0.08, "O#4": 0.08}, "moves_for_a_longest_of_1": {"B#1": "0.57 -0.58 -0.58", "O#2": "-0.22 0.22 0.05", "O#3": "-0.04 0.22 0.22", "O#4": "-0.22 0.05 0.21", "Mg#5": "-0.06 0.06 -0.07", "Mg#6": "-0.06 -0.07 0.06", "Mg#7": "0.08 0.06 0.06"}, "changes_of_bonds_with_those_moves": {"B#1–Mg#5": 0.77, "B#1–Mg#6": 0.76, "B#1–Mg#7": 0.77}, "direction_of_B#1's_move": "0° from a ⟨111⟩ direction", "isotopes_in_r²SCAN": [{"change": "¹⁰B in place of ¹¹B at B#1", "wavenumber_cm⁻¹": 779, "shift_cm⁻¹": 21.2}]}], "light_atoms_in_r²SCAN": [{"atom": "B#1", "neighbours_Å": {"O#2": 1.406, "O#3": 1.407, "O#4": 1.409, "Mg#5": 2.429, "Mg#6": 2.429, "Mg#7": 2.434}, "principal_axes": [{"axis": "0.63 -0.13 0.76", "force_constant_eV/Å²": 41.3, "own_wavenumber_cm⁻¹": 1011, "quartiles_cm⁻¹": [650, 1150, 1150]}, {"axis": "-0.52 -0.80 0.30", "force_constant_eV/Å²": 40.8, "own_wavenumber_cm⁻¹": 1004, "quartiles_cm⁻¹": [650, 1140, 1140]}, {"axis": "-0.57 0.59 0.57", "force_constant_eV/Å²": 17.3, "own_wavenumber_cm⁻¹": 654, "quartiles_cm⁻¹": [470, 760, 760]}]}], "bonds_by_method_Å": {"mean from B#1 to O#2, O#3 and O#4": {"r²SCAN": 1.407, "HSE06": 1.401, "PBEsol": 1.413, "RPBE": 1.417}}, "host_crystal": {"primitive_cell_Å": ["2.1019 -2.1019 0.0000", "-2.1019 0.0000 -2.1019", "2.1019 2.1019 0.0000"], "supercell_matrices": {"78 sites": [[-1, 3, 1], [1, 3, 4], [4, 3, 2]]}}, "run_times": ["r²SCAN relaxation, force constants and local modes, in VASP, in the small cell (78 atoms): 1,372 s on 16 vCPUs (AMD EPYC).", "HSE06 relaxation and displacements, in VASP, in the small cell (78 atoms): 1,529 s on 32 vCPUs (Intel Xeon).", "PBEsol relaxation and displacements, in VASP, in the small cell (78 atoms): 307 s on 16 vCPUs (Intel Xeon).", "RPBE relaxation and displacements, in VASP, in the small cell (78 atoms): 369 s on 16 vCPUs (Intel Xeon).", "r²SCAN single point at another spin, in VASP, in the small cell (78 atoms): 230 s on 16 vCPUs (AMD EPYC)."]}